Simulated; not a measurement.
{"formula": "K3Sr2BiO6", "space_group": "C2/m", "property": "Bader charges", "method": {"name": "r²SCAN, with Bader's analysis of the density", "program": "our DFT code", "known_error": "In our tests on over 100 crystals, our DFT code's and VASP's mean charges of an element differed by 0.01 e in the median, and by about 0.3 e at most, in perchlorates, where our DFT code's match a calculation with all the electrons."}, "notes": ["A Bader charge is not an oxidation state: in a salt it's usually smaller, and in an alloy it also counts how the atoms share the space.", "Our own script averages the atoms' charges, and gives any maximum of the density on a bond between two like atoms of a non-metal or metalloid to those atoms.", "The values leave out spin–orbit coupling.", "The remaining notes are on the crystal's structure and ground state.", "The gap in r²SCAN is typically 20 to 30% too narrow, by our tests."], "structure": {"cell": {"a": 6.218, "b": 10.76, "c": 6.535, "beta": 108.7}, "sites": [["K", "2a", 0, 0, 0], ["K", "4g", 0, 0.3344, 0], ["Sr", "4h", 0, 0.1668, 0.5], ["Bi", "2d", 0, 0.5, 0.5], ["O", "4i", 0.2765, 0, 0.6941], ["O", "8j", 0.2102, 0.3553, 0.696]], "relaxed_in": "r²SCAN", "starting_structure": "a guess, made by putting other elements into another crystal's structure, and relaxing or resizing it with learned potentials"}, "values": {"mean_charges_e": {"K": 0.82, "Sr": 1.57, "Bi": 2.44, "O": -1.34}, "mean_basin_volumes_Å3": {"K": 19.6, "Sr": 17.1, "Bi": 13.5, "O": 16.8}}, "ground_state": {"method": "r²SCAN", "program": "our DFT code", "energy_above_hull_meV_per_atom": 0, "magnetic_order": "none"}, "run_times": {"this_property": ["Our DFT code, r²SCAN single point with Bader charges (12 atoms, 192 k-points): 30 s on 4 vCPUs (Intel Xeon)."]}}